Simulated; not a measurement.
{"series": "Pairs of Cd on a site of Ga with a defect on a site of N in wurtzite GaN, at the charge +1", "what_changes": "the partner", "about": "These values are gathered from the members' own records, and the series may have further members that aren't given here. A pair of members is compared in the methods that have both. The methods disagree on it if two put it in opposite orders, each by more than any stated margin, and it's otherwise too close to tell if one is within that margin. Signs are counted likewise. A percentage is null where the mean size is within the margin. Agreement between methods doesn't show that they're right.", "quantities": [{"quantity": "the relaxation volume with the Fermi level tied to the conduction band's edge, in Å³", "methods_and_checks": ["Plane-wave PAW DFT, from supercells' stresses, with each method on its own lattice. Against measurements, and as a share of their mean size, HSE06 missed the volumes of 12 dopants in Si, Ge, GaAs and diamond by 20% on average, the pressure shifts of 16 levels in Si, Ge, GaAs and InP by 19%, and the traceless dipoles of 6 defects in Si and diamond by 26%, with every clear sign right. Most of those levels' shifts are largely the band's own. No other host was checked, and so no oxide or nitride."], "members": [{"member": "As on a site of N", "HSE06": 29.5, "DD-r²SCAN": 29.2, "r²SCAN": 29.6}, {"member": "F on a site of N", "HSE06": 18.5, "DD-r²SCAN": 17.9, "r²SCAN": 18.1}, {"member": "S on a site of N", "HSE06": 26.5, "DD-r²SCAN": 26.3, "HSEsol": 25.3}], "agreement": {"margin": 0.7, "all methods": {"on_each_member's_sign": {"agree": 3, "disagree": 0}, "on_each_pair's_order": {"agree": 3, "disagree": 0}}, "DD-r²SCAN against HSE06": {"on_each_member's_sign": {"agree": 3, "disagree": 0}, "on_each_pair's_order": {"agree": 3, "disagree": 0}, "mean_difference": -0.367, "mean_absolute_difference_as_percent_of_the_mean_size": 1.5, "mean_absolute_difference_in_changes_between_members_as_percent_of_their_mean_size": 3.6}, "r²SCAN against HSE06": {"on_each_member's_sign": {"agree": 2, "disagree": 0}, "on_each_pair's_order": {"agree": 1, "disagree": 0}, "mean_difference": -0.15, "mean_absolute_difference_as_percent_of_the_mean_size": 1.0, "mean_absolute_difference_in_changes_between_members_as_percent_of_their_mean_size": 4.5}}}]}